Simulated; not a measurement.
{"reaction": "Co(iPr-amd)2 + CH3 → Co(CH3CH(CH3)NC(CH2)NCH(CH3)CH3)(iPr-amd) + CH4", "what": "Abstraction in the gas: CH3 takes H from C.", "abbreviations": {"iPr-amd": "N,N'-diisopropylacetamidinate, C8H17N2"}, "about": "One reaction of two uncharged molecules in the gas. The first is a precursor for atomic layer or chemical vapour deposition, a fragment of one or the product of its earlier exchanges, and the other a co-reactant, etchant, by-product or radical that it may meet. Such reactions run where doses overlap, and are only analogues of those on a surface. The reaction was listed by rule, so the same pair may react faster in another way, and its molecules may never have been made. Each is taken as a monomer, though some, such as BH3 and many of Al's, dimerise. Formulas show which atoms are joined, and no multiple bonds.", "method": {"program": "PySCF 2.15.1, in Gaussian basis sets with density fitting. Elements beyond Kr have scalar-relativistic core potentials, and lighter ones no relativity.", "search": "The learned potential OrbMol-v2 searched each molecule's shapes, conformers and spins. It sought the path from random guesses with the bonds half made, and by drawing the free molecules together, and followed each saddle down on both sides. Isomers of one complex are taken to interconvert freely.", "structures": "The lowest few forms of each molecule and the lowest path's saddles were relaxed in ωB97X-D3(BJ), in def2-TZVP with def2-SVP on C and H. So were that path's intermediates, and the reactants' complex and the deepest one where the potential binds them by over 34 kJ/mol, in one whole spin. That functional also gave the harmonic vibrations (by finite differences), the dipoles, the Mayer bond orders and the Hirshfeld charges, whose free atoms are spherical, spin-restricted Hartree–Fock ones.", "energies": "Single points on those structures in def2-TZVPD, with no counterpoise correction. ωB97M-V is the main method, and each molecule has the spin that is lowest in it. Open shells are unrestricted, and so is a singlet saddle, pair's complex or molecule with a partly filled d shell, where ωB97X-D3(BJ) finds that lower. Those states were tested for stability only in that functional, from which the others start. The d⁰ molecules of Cr, Ru and Os were tested too, unless a doubt says otherwise, but are taken as open shells only where all four functionals prefer that by 8 kJ/mol or more, since exact exchange favours it. Other singlet molecules are restricted and untested. r²SCAN has no exact exchange, and usually puts barriers too low. Spin–orbit coupling is left out, but for the levels of free O, OH and halogen atoms, which are from separate first-order PBE0 runs in our DFT code.", "thermal_terms": "Ideal gases at 1 bar, of rigid rotors with unscaled harmonic vibrations, each in one conformer. The entropy of modes under about 100 cm⁻¹ is damped by Grimme's formula. All the methods share these terms.", "rates": "Transition-state theory from the free reactants over each saddle, with Eckart's tunnelling. That is in series with their meeting, as hard spheres 5 Å across, and with the products' parting, by detailed balance with such a meeting (or for a single product, with its falling apart at kT/h). They're forward rates, in the limit of high pressure, with any complex in a steady state. An error of 10 kJ/mol changes one eightfold at 300 °C. The shared entropies' error can be tenfold too, and isn't in the spread."}, "known_errors": ["Against measurements on small molecules, ωB97M-V missed three of our five marks. Its reaction enthalpies are off by 7 kJ/mol on average (8%) in 27 cases with no transition metal, which passed, and by 20 (24%) in 14 with one, which missed. Its 16 rates of abstraction are off threefold on average, which passed. Its 12 other rates are off twentyfold, and their changes between like cases by 106%, which missed. The worst are its only two of transition metals: Ti(NMe2)4 with NH3 is ten million times too slow, for no known reason, and Fe(CO)4 with H2, which changes spin, 20,000 times too fast. Its 20 activation energies are off by 7 kJ/mol (42%), which missed. In that order CCSD(T), which lacks that Ti case, is off by 6%, 16%, elevenfold, eightfold and 21%. Four more cases have no calculated rate. Nearly all the rates are of silanes and germanes, and none is of Mo, W, Ru, Rh or Ir, nor of an exchange between centres, a silylation, an addition to an oxo or a transfer of O.", "In 47 random cases with a rate, most of them small, a separate search from other random starts gave one over ten times higher in 1 (2%), by 300,000 times, and over ten times lower in 2.", "DFT refines only the potential's lowest saddle for a stage, unless that fails. "], "molecules": {"Co(iPr-amd)2": {"spin": "quartet", "reacting_bonds": ["C–H 1.10 Å, order 0.94"], "charges_e": ["Co +0.34", "C -0.11"], "dipole_D": 0.41, "symmetry_number": 1}, "CH3": {"spin": "doublet", "dipole_D": 0.0, "symmetry_number": 6}, "Co(CH3CH(CH3)NC(CH2)NCH(CH3)CH3)(iPr-amd)": {"spin": "quintet", "charges_e": ["Co +0.35"], "dipole_D": 0.12, "symmetry_number": 1}, "CH4": {"spin": "singlet", "reacting_bonds": ["C–H 1.10 Å, order 1.00"], "dipole_D": 0.0, "symmetry_number": 12}}, "reaction_enthalpy_at_298_K_kJ_mol": {"ωB97M-V": -29.6, "PW6B95-D3(BJ)": -35.9, "PBE0-D3(BJ)": -32.4, "r²SCAN-D4": -33.9, "range": "6.3 kJ/mol, 19% of their mean size", "signs": "agree"}, "of_which_zero_point_kJ_mol": 3.1, "reaction_entropy_at_298_K_J_mol_K": -9.1, "ωB97M-V_reaction_free_energy_at_1_bar_kJ_mol": {"100 °C": -26.3, "200 °C": -25.3, "300 °C": -24.4, "400 °C": -23.4}, "paths": [{"whole_spin": "quintet", "tries": 224, "path": "The lowest found. A lower one may exist.", "stages": [{"saddle_between": "the reactants' complex and the products' complex, by descents on the potential, whose saddle is like this one", "imaginary_mode_cm-1": "1775i", "enthalpy_over_the_free_reactants_at_298_K_kJ_mol": {"ωB97M-V": 41.5, "PW6B95-D3(BJ)": 31.9, "PBE0-D3(BJ)": 26.9, "r²SCAN-D4": 26.1, "range": "15.4 kJ/mol, 49% of their mean size", "signs": "agree"}, "of_which_zero_point_kJ_mol": -2.4, "entropy_at_298_K_J_mol_K": -147.2, "parting": ["C–H 1.31 Å, order 0.54"], "forming": ["C–H 1.38 Å, order 0.51"], "charge_on_the_first_reactants_atoms_e": -0.01, "spin_on_them": 3.47, "structure_Å": "Co 0.00 0.00 0.00; C 2.26 -0.06 3.24; H 2.19 -1.08 3.66; H 1.90 0.63 4.02; H 3.32 0.15 3.03; C 1.41 0.05 2.01; N 1.87 0.21 0.77; C 3.27 0.26 0.39; H 3.85 0.84 1.13; C 3.37 0.99 -0.95; H 2.78 0.45 -1.71; H 4.41 1.05 -1.30; H 2.96 2.00 -0.87; C 3.86 -1.15 0.30; H 3.81 -1.67 1.27; H 4.92 -1.12 -0.01; H 3.30 -1.75 -0.43; N 0.08 -0.02 2.02; C -0.72 -0.35 3.19; H -0.22 0.02 4.11; C -2.07 0.36 3.07; H -1.93 1.45 3.01; H -2.58 0.03 2.15; H -2.72 0.13 3.93; C -0.90 -1.86 3.31; H 0.07 -2.38 3.40; H -1.51 -2.13 4.18; H -1.40 -2.25 2.40; C -1.81 -0.47 -3.46; H -0.77 -0.69 -4.23; H -2.41 -1.38 -3.58; H -2.29 0.41 -3.88; C -1.21 -0.29 -2.11; N -0.76 -1.29 -1.36; C -0.88 -2.70 -1.69; H -0.85 -2.84 -2.79; C -2.21 -3.27 -1.18; H -2.26 -3.15 -0.08; H -2.31 -4.34 -1.42; H -3.07 -2.73 -1.61; C 0.31 -3.44 -1.09; H 0.25 -4.52 -1.30; H 0.32 -3.29 0.00; H 1.25 -3.05 -1.50; N -0.99 0.89 -1.53; C -1.25 2.18 -2.14; H -2.21 2.16 -2.69; C -0.13 2.56 -3.12; H -0.06 1.84 -3.94; H -0.31 3.56 -3.55; H 0.84 2.58 -2.59; C -1.37 3.21 -1.02; H -2.18 2.93 -0.32; H -0.43 3.25 -0.44; H -1.58 4.22 -1.42; C 0.39 -0.93 -4.94; H 0.30 -1.97 -5.28; H 0.39 -0.19 -5.75; H 1.17 -0.77 -4.19"}], "lowest_complexes_found": [{"what": "the reactants' complex", "enthalpy_over_the_free_reactants_at_298_K_kJ_mol": {"ωB97M-V": -10.4, "PW6B95-D3(BJ)": -9.5, "PBE0-D3(BJ)": -10.2, "r²SCAN-D4": -9.4, "range": "1.0 kJ/mol, 10% of their mean size", "signs": "agree"}, "entropy_at_298_K_J_mol_K": -117.1, "parting": ["C–H 1.10 Å, order 0.94"], "forming": ["C–H 3.21 Å, order 0.00"], "charge_on_the_first_reactants_atoms_e": 0.0, "spin_on_them": 3.04}]}], "rates": {"°C": [100, 200, 300, 400], "log10_rate_constant_cm3_per_molecule_and_s": {"ωB97M-V": [-19.0, -18.1, -17.4, -16.9], "PW6B95-D3(BJ)": [-17.7, -17.1, -16.5, -16.1], "PBE0-D3(BJ)": [-17.1, -16.5, -16.1, -15.7], "r²SCAN-D4": [-17.0, -16.4, -16.0, -15.7], "range": [2.0, 1.7, 1.4, 1.2]}, "ωB97M-V_log10_chance_per_collision": [-9.8, -8.9, -8.3, -7.8], "ωB97M-V_limited_at_300_°C_by": "a saddle", "ωB97M-V_tunnelling_factor_at_the_highest_saddle": [10.0, 3.9, 2.5, 1.9]}, "run_times": ["search over shapes, conformers and spins, with the learned potential OrbMol-v2, 2 runs (54 to 55 atoms): 667 to 891 s each on 16 vCPUs (AMD EPYC).", "a molecule's relaxations in PySCF, with no result as it passed its time limit: 60,004 s on 32 vCPUs (AMD EPYC).", "ωB97X-D3(BJ) relaxations and vibrations, and single points in four functionals, in PySCF (55 atoms): 43,098 s on 60 vCPUs (AMD EPYC).", "search over shapes, conformers and spins, with the learned potential OrbMol-v2, 2 runs (4 to 5 atoms): 9 to 13 s each on 4 vCPUs (AMD EPYC, Intel Xeon).", "ωB97X-D3(BJ) relaxations and vibrations, and single points in four functionals, in PySCF, 2 runs (4 to 5 atoms): 15 to 17 s each on 4 vCPUs (AMD EPYC).", "ωB97X-D3(BJ) relaxations and vibrations, and single points in four functionals, in PySCF (54 atoms): 55,630 s on 32 vCPUs (AMD EPYC).", "search for a reaction's path, with the learned potential OrbMol-v2 (59 atoms): 2,436 s on 16 vCPUs (Intel Xeon).", "ωB97X-D3(BJ) saddle search and vibrations, and single points in four functionals, in PySCF (59 atoms): 50,729 s on 32 vCPUs (AMD EPYC).", "a complex's relaxation in PySCF, with no result as it passed its time limit: 60,004 s on 32 vCPUs (AMD EPYC).", "ωB97X-D3(BJ) relaxation of a complex, its vibrations, and single points in four functionals, in PySCF (59 atoms): 50,752 s on 60 vCPUs (Intel Xeon).", "search for a reaction's path, with the learned potential OrbMol-v2 (59 atoms): 2,823 s on 32 vCPUs (AMD EPYC)."]}